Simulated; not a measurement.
{"property": "local vibrational modes of a defect", "host": "bixbyite In₂O₃", "formula": "In2O3", "defect": "Ga on a site of In paired with N on a site of O", "symbol": "Ga_In–N_O", "charge": "-1", "space_group_of_the_host": "Ia-3", "series": ["Local modes of N on a site of O paired with another defect, in bixbyite In₂O₃", "Local modes of Ga_In–N_O in bixbyite In₂O₃, by charge", "Local modes of Ga_In–N_O(-1) across hosts"], "method": "Every value is calculated by DFT, and not measured, in the plane-wave PAW program VASP 6.6.1, and is in the meta-GGA r²SCAN unless it's under another method's name. The cell has 80 sites, on the lattice of r²SCAN in our DFT code, with one mean-value k-point, a cutoff of 500 eV and the PAW files Ga_d_GW, In_d, N_GW_new and O_GW_new. Its charge has a uniform background, and its forces no correction for that. Each run began with a rough one in PBEsol, from neutral atoms, whose mismatch in charge can set off a BRMIX warning there. The form and spin that it starts from were the lowest at this charge in HSE06, in a search of many sites, shapes and spins in our DFT code, on an earlier build, in which this charge is stable for some Fermi levels. That leaves out states whose carrier spreads into the host's bands. Such a search misses a lower form in about 4% of cases. r²SCAN relaxed that start, and moved the light atom (N#1) by ±0.02 Å along three axes. The other force constants began as the perfect supercell's in r²SCAN, with guessed springs for new bonds. Those that a local mode needs were then calculated, by further moves along it, until at least 95% of it lay along calculated moves. That analysis is by our own code. To compare methods, the screened hybrid HSE06 and the GGAs PBEsol and RPBE were each set to relax the defect in that cell, and to move it there along the highest of those modes, up to three (only the highest of a degenerate set), allowing for a small change in their shape. All keep that one lattice. Each method's own would change its values. There is no dispersion term, spin–orbit coupling, temperature or zero-point expansion of the lattice.", "lab_check": "For modes of heavier atoms, r²SCAN passed a check against 45 measured lines in semiconductors, with none in an oxide. It found no mode for one. Its harmonic values of the rest were 2.0% off on average and 9% at worst, and its changes between defects in one host were 8% off, with the right sign in 269 of the 270 that were over 3%. HSE06 was about 2% off, and PBEsol and RPBE 3 to 4% too low. Over both H and heavier atoms, 45 isotope shifts were 4.6% off. Most of the measured lines were read in abstracts, reviews and tables, and no mode in a gap of the host's bands was among them.", "known_error": "In 95 defects in oxides, nitrides and other crystals with wide gaps, a cell of about twice this size changed local modes by 0.5% on average and 2.6% at most, but for one that relaxed otherwise. A 2×2×2 k-mesh changed those of about 120 defects by 0.2% on average and 3% at most. Harder PAW files at 950 eV changed 115 defects' modes by 0.5% on average and 7% at most. Moving every atom changed three defects' by at most 0.2%. A mode near a band's edge can count as local in one cell and not in another, and one can be missed if it's weakly localised, above all in a gap, or if it lies mostly on a displaced neighbour. Under 1,000 cm⁻¹ HSE06's values, which come from its forces, are now and then rough. ", "definitions": "A local mode here lies outside the perfect crystal's phonon bands (over 1% above their top, or in a gap and 2.5% clear of them), and has at least 30% of its kinetic energy on the light atoms and their neighbours. The defect's other atoms may have modes of their own, which are given apart, and only where they were calculated and lie over 2% above the bands. The point group is that of the atoms within about 3 Å of the defect, to 0.05 Å. Modes that it makes degenerate are given as one, at their mean, since the cell's shape and its k-points can split them, and can lower the point group too. Wavenumbers are harmonic unless they're called anharmonic, and are for each element's commonest isotope. Whether a mode shows in infrared absorption or Raman scattering isn't calculated. A light atom's force constants and own wavenumbers are with every other atom held, along its three principal axes, and aren't lines of a spectrum. Its quartiles are those of the wavenumbers among which its kinetic energy along that axis is shared once all atoms move. Inside the host's bands these are rough, since they rest mostly on the perfect crystal's force constants, and are no sharp lines. A small v is a vacancy.", "notes": ["The perfect host's force constants were calculated with the PAW file In_d_GW in place of In_d."], "structure_in_r²SCAN": {"shape": "One Ga lies on a 6-fold site of In, with 1 N at 1.98 Å and 5 O at 2.08 to 2.11 Å. One N lies on a 4-fold site of O, with 1 Ga at 1.98 Å and 3 In at 2.11 to 2.17 Å. Those two atoms are 1.98 Å apart.", "point_group": "C1", "atoms_Å": {"N#1": "0.000 0.000 0.000", "Ga#2": "-1.268 -1.244 0.868", "In#3": "1.169 1.531 0.873", "In#4": "0.818 -1.227 -1.578", "In#5": "-1.314 1.192 -1.253"}, "largest_force_left_eV/Å": 0.01}, "electrons_in_r²SCAN": {"net_spin_μB": 0, "least_gap_within_one_spin_at_the_k_point_eV": 1.75, "energies_of_other_net_spins_above_it_unrelaxed_eV": {"2 μB": 1.9}}, "top_of_the_host's_phonon_bands_in_r²SCAN": "628 cm⁻¹, from the force constants of a perfect cell of 160 sites. Those lack the long-range field of the longest longitudinal optical waves, which may lie higher, or in a gap. Without that field a gap among the optical bands can also close, and a mode in it then isn't listed.", "local_modes": [{"r²SCAN_wavenumber_cm⁻¹": 695, "degeneracy": 1, "lies": "11% above the host's phonon bands", "shares_of_its_kinetic_energy": {"N#1": 0.82}, "moves_for_a_longest_of_1": {"N#1": "-0.53 -0.81 -0.26", "In#3": "0.03 0.04 0.02"}, "changes_of_bonds_with_those_moves": {"N#1–Ga#2": -0.78, "N#1–In#3": 1.03, "N#1–In#4": -0.46}, "direction_of_N#1's_move": "19° from a ⟨110⟩ direction", "isotopes_in_r²SCAN": [{"change": "¹⁵N in place of ¹⁴N at N#1", "wavenumber_cm⁻¹": 677, "shift_cm⁻¹": -18.9}], "by_method_cm⁻¹": {"r²SCAN": 695, "HSE06": 696, "PBEsol": 671, "RPBE": 690}, "methods'_range_as_%_of_their_mean": 3.7}], "light_atoms_in_r²SCAN": [{"atom": "N#1", "neighbours_Å": {"Ga#2": 1.977, "In#3": 2.115, "In#4": 2.16, "In#5": 2.172}, "principal_axes": [{"axis": "-0.50 -0.82 -0.28", "force_constant_eV/Å²": 22.2, "own_wavenumber_cm⁻¹": 657, "quartiles_cm⁻¹": [700, 700, 700]}, {"axis": "-0.25 -0.17 0.95", "force_constant_eV/Å²": 14.3, "own_wavenumber_cm⁻¹": 527, "quartiles_cm⁻¹": [490, 560, 590]}, {"axis": "-0.83 0.55 -0.12", "force_constant_eV/Å²": 13.1, "own_wavenumber_cm⁻¹": 504, "quartiles_cm⁻¹": [470, 520, 560]}]}], "bonds_by_method_Å": {"N#1–Ga#2": {"r²SCAN": 1.977, "HSE06": 1.975, "PBEsol": 1.976, "RPBE": 1.974}}, "host_crystal": {"primitive_cell_Å": ["5.0785 5.0785 5.0785", "5.0785 -5.0785 -5.0785", "-5.0785 5.0785 -5.0785"], "supercell_matrices": {"80 sites": [[1, 0, 1], [0, 1, 1], [-1, -1, 0]]}}, "run_times": ["r²SCAN relaxation, force constants and local modes, in VASP, in the small cell (80 atoms): 1,908 s on 16 vCPUs (AMD EPYC).", "HSE06 relaxation and displacements, in VASP, in the small cell (80 atoms): 1,553 s on 32 vCPUs (AMD EPYC).", "PBEsol relaxation and displacements, in VASP, in the small cell (80 atoms): 362 s on 16 vCPUs (AMD EPYC).", "RPBE relaxation and displacements, in VASP, in the small cell (80 atoms): 447 s on 16 vCPUs (AMD EPYC).", "r²SCAN single point at another spin, in VASP, in the small cell (80 atoms): 286 s on 16 vCPUs (AMD EPYC)."]}